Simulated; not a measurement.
{"formula": "Mn3Pt12Si", "space_group": "P4/mmm", "property": "orbital make-up of the electronic states", "method": {"name": "r²SCAN, with Löwdin's projections of the states", "program": "our DFT code", "known_error": "In our tests on 61 crystals, our DFT code and VASP agreed within 0.05 eV on a centre and 1 point on a share nine times in ten, but another choice of orbitals often changes a share by 10 to 60% of itself, and typically moves a centre by 0.1 eV, or by 0.3 for an early metal's d and 0.7 for a metal's p."}, "notes": ["Our DFT code projects the states on free atoms' orbitals, made orthogonal by Löwdin's method, and our own script averages over energy, so counts and shares are approximate.", "A shell's centre is the mean energy of the middle 80% of its filled states, over all its element's atoms, and its marks are the means around their 10% and 90% points. Its count includes its share of the bonds, so a formally empty shell has one too.", "Energies are from the Fermi level, and states are counted down to −12 eV, or −17 for Si 3p. A shell may have gaps between its marks, so its centre is a mean and needn't be a level. Weight in a distant band can pull a mark far out, and the centre too.", "Densities of states are of both spins, and are converged to about 5%, except beside narrow peaks and in dips. Those at the Fermi level are averaged over about 0.1 eV, so beside a steep edge they take in its tail.", "The rest of the states lies in shells that aren't named, such as most elements' outer s, or in no orbital, as between the atoms. Most metals' empty p shells aren't projected on, so their neighbours' counts and shares take in part of that weight.", "These states are calculated without spin–orbit coupling, which would split Pt 5d.", "The remaining notes are on the crystal's structure and ground state.", "r²SCAN can give a metal moments that are too large, or that the real one lacks, and can choose the wrong order."], "caution": "The crystal's structure or ground state is in some doubt; see the notes after the results.", "structure": {"cell": {"a": 3.906, "c": 15.581}, "sites": [["Mn", "1a", 0, 0, 0], ["Mn", "2g", 0, 0, 0.2502], ["Pt", "1c", 0.5, 0.5, 0], ["Pt", "1d", 0.5, 0.5, 0.5], ["Pt", "2h", 0.5, 0.5, 0.2522], ["Pt", "4i", 0, 0.5, 0.1256], ["Pt", "4i", 0, 0.5, 0.3784], ["Si", "1b", 0, 0, 0.5]], "relaxed_in": "r²SCAN", "starting_structure": "a guess, made by putting other elements into a known structure and scaling its cell"}, "values": {"filled_shells": {"Mn 3d": {"electrons_per_atom": 5.5, "centre_eV": -2.89, "lower_mark_eV": -5.2, "upper_mark_eV": -0.9}, "Pt 5d": {"electrons_per_atom": 9.0, "centre_eV": -3.56, "lower_mark_eV": -6.1, "upper_mark_eV": -1.0}, "Si 3p": {"electrons_per_atom": 2.6, "centre_eV": -5.64, "lower_mark_eV": -8.1, "upper_mark_eV": -1.9}}, "states_at_the_fermi_level_per_eV_per_atom": 0.7, "mean_states_per_eV_per_atom_in_ranges_from_the_fermi_level": {"−1.5 to 0 eV": 0.95, "−0.3 to 0 eV": 0.67, "0 to 0.3 eV": 0.61, "0 to 1.5 eV": 0.35}, "shares_at_the_fermi_level_percent": {"Pt 5d": 82, "Mn 3d": 5, "Si 3p": 1, "the rest": 11}, "states_at_the_fermi_level_per_eV_per_atom_of_its_element": {"Mn 3d": 0.2, "Pt 5d": 0.76, "Si 3p": 0.12}}, "ground_state": {"method": "r²SCAN", "program": "our DFT code", "energy_above_hull_meV_per_atom": 71, "magnetic_order": "ferromagnetic", "kind_of_order_is_decided_in_this_method": false}, "notes_on_the_results": {"notes": ["Within 1.5 eV of the Fermi level the density of states, per eV and atom and averaged over about 0.1 eV, is highest (1.27) at −0.85 eV. Within 1.5 eV of the Fermi level it is lowest (0.15) at +0.95 eV.", "The remaining notes are on the crystal's structure and ground state.", "The magnetic order is undecided, since the lowest states are too close to rank with confidence."]}, "run_times": {"this_property": ["Our DFT code, r²SCAN single point with density of states (16 atoms, 243 k-points, 1,445-point k-mesh for the density of states, spin-polarised): 48 s on 16 vCPUs (AMD EPYC)."]}}